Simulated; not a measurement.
{"series": "The clean faces of RhSi in Pnma (62)", "what_changes": "the face and its ending", "about": "These values are gathered from the members' own records, and the series may have further members that aren't given here. A pair of members is compared in the methods that have both. The methods disagree on it if two put it in opposite orders, each by more than any stated margin, and it's otherwise too close to tell if one is within that margin. Signs are counted likewise. A percentage is null where the mean size is within the margin. Agreement between methods doesn't show that they're right.", "quantities": [{"quantity": "the surface energy, in J/m²", "methods_and_checks": ["Plane-wave PAW DFT, with no Hubbard U or spin–orbit coupling. rev-vdW-DF2 made the structures, and the other functionals are single points on those. Each energy had a search for lower electronic states, and is extrapolated to no smearing. optB88-vdW is close kin to rev-vdW-DF2, so their agreement shows little, and RPBE has no dispersion, which leaves layered and molecular crystals strained or unbound. Each slab is at least 12 Å thick, with the same ending on both sides and its middle held, and was shaken and relaxed in the face's smallest cell, so no larger reconstruction was searched. optB88-vdW and RPBE have spin on a slab only where rev-vdW-DF2 found a moment. Only up to nine faces with the smallest cells were tried, and none whose two sides can't be alike. Surface energies are at the middle of the range of chemical potentials, whose limits are where the film lies beside its neighbours among the solids that were calculated, by each functional's static energies. The indices are those of a cell with sides of 5.570, 3.107 and 6.393 Å. These surface energies and work functions haven't been checked against measurements."], "members": [{"member": "(011), ending 4, whose outer planes as cut, with their depths in Å, are Si2 0.0; Rh2 0.7; Rh2 1.0; Si2 1.7", "rev-vdW-DF2": 1.71, "r²SCAN+rVV10": 1.87, "optB88-vdW": 1.59, "RPBE": 1.29}, {"member": "(111), ending 4, whose outer planes as cut, with their depths in Å, are Si 0.0; Rh 0.2; Si2 0.3; Rh 0.4", "rev-vdW-DF2": 1.88, "r²SCAN+rVV10": 2.1, "optB88-vdW": 1.76, "RPBE": 1.51}, {"member": "(010), whose outer planes as cut, with their depths in Å, are Rh2Si2 0.0; Rh2Si2 1.6; Rh2Si2 3.1; Rh2Si2 4.7", "rev-vdW-DF2": 1.99, "r²SCAN+rVV10": 2.19, "optB88-vdW": 1.86, "RPBE": 1.57}, {"member": "(110), ending 2, whose outer planes as cut, with their depths in Å, are Si 0.0; Si 0.4; Rh 0.8; Rh 0.9", "rev-vdW-DF2": 1.99, "r²SCAN+rVV10": 2.23, "optB88-vdW": 1.88, "RPBE": 1.62}, {"member": "(101), ending 3, whose outer planes as cut, with their depths in Å, are Si 0.0; Si 0.5; Rh2 0.7; Rh2 2.4", "rev-vdW-DF2": 2.02, "r²SCAN+rVV10": 2.29, "optB88-vdW": 1.87, "RPBE": 1.62}, {"member": "(011), ending 3, whose outer planes as cut, with their depths in Å, are Si2 0.0; Si2 1.1; Rh2 1.8; Rh2 2.1", "rev-vdW-DF2": 2.03, "r²SCAN+rVV10": 2.31, "optB88-vdW": 1.93, "RPBE": 1.65}, {"member": "(111), ending 3, whose outer planes as cut, with their depths in Å, are Rh 0.0; Si 0.8; Rh 1.0; Si 1.1", "rev-vdW-DF2": 2.03, "r²SCAN+rVV10": 2.23, "optB88-vdW": 1.89, "RPBE": 1.6}, {"member": "(102), ending 1, whose outer planes as cut, with their depths in Å, are Si 0.0; Rh 0.3; Si 0.4; RhSi 0.8", "rev-vdW-DF2": 2.16, "r²SCAN+rVV10": 2.43, "optB88-vdW": 2.05, "RPBE": 1.79}, {"member": "(110), ending 3, whose outer planes as cut, with their depths in Å, are Si 0.0; Rh2 0.5; Si 1.0; Si 1.4", "rev-vdW-DF2": 2.2, "r²SCAN+rVV10": 2.41, "optB88-vdW": 2.05, "RPBE": 1.75}, {"member": "(111), ending 2, whose outer planes as cut, with their depths in Å, are Rh 0.0; Rh 0.2; Si 1.1; Rh 1.2", "rev-vdW-DF2": 2.22, "r²SCAN+rVV10": 2.4, "optB88-vdW": 2.05, "RPBE": 1.71}, {"member": "(111), ending 1, whose outer planes as cut, with their depths in Å, are Si 0.0; Rh 0.8; Rh 1.1; Si 1.9", "note": "Its atoms moved far, so it's no longer the ending that was cut.", "rev-vdW-DF2": 2.25, "r²SCAN+rVV10": 2.45, "optB88-vdW": 2.1, "RPBE": 1.78}, {"member": "(001), ending 3, whose outer planes as cut, with their depths in Å, are Si 0.0; Si 0.7; Rh 1.7; Rh 2.3", "rev-vdW-DF2": 2.26, "r²SCAN+rVV10": 2.58, "optB88-vdW": 2.18, "RPBE": 1.96}, {"member": "(102), ending 6, whose outer planes as cut, with their depths in Å, are Rh 0.0; Si 0.6; RhSi 0.9; Si 1.3", "rev-vdW-DF2": 2.26, "r²SCAN+rVV10": 2.51, "optB88-vdW": 2.12, "RPBE": 1.81}, {"member": "(101), ending 6, whose outer planes as cut, with their depths in Å, are Rh2 0.0; Si 0.2; Si 0.7; Si 1.8", "rev-vdW-DF2": 2.27, "r²SCAN+rVV10": 2.51, "optB88-vdW": 2.12, "RPBE": 1.8}, {"member": "(111), ending 5, whose outer planes as cut, with their depths in Å, are Rh 0.0; Si2 0.1; Rh 0.3; Si 0.4", "rev-vdW-DF2": 2.27, "r²SCAN+rVV10": 2.51, "optB88-vdW": 2.1, "RPBE": 1.83}, {"member": "(001), ending 4, whose outer planes as cut, with their depths in Å, are Si 0.0; Rh 0.9; Rh 1.5; Si 2.5", "rev-vdW-DF2": 2.29, "r²SCAN+rVV10": 2.52, "optB88-vdW": 2.15, "RPBE": 1.9}, {"member": "(101), ending 2, whose outer planes as cut, with their depths in Å, are Si 0.0; Si 1.1; Si 1.6; Rh2 1.8", "rev-vdW-DF2": 2.32, "r²SCAN+rVV10": 2.65, "optB88-vdW": 2.2, "RPBE": 1.97}, {"member": "(110), ending 1, whose outer planes as cut, with their depths in Å, are Rh2 0.0; Si 0.5; Si 0.9; Rh2 1.4", "rev-vdW-DF2": 2.34, "r²SCAN+rVV10": 2.53, "optB88-vdW": 2.16, "RPBE": 1.82}, {"member": "(102), ending 5, whose outer planes as cut, with their depths in Å, are Rh 0.0; Rh 0.5; Si 1.1; Rh 1.4", "rev-vdW-DF2": 2.4, "r²SCAN+rVV10": 2.61, "optB88-vdW": 2.22, "RPBE": 1.88}, {"member": "(100), ending 1, whose outer planes as cut, with their depths in Å, are Si 0.0; Si 0.7; Rh 1.7; Rh 1.8", "rev-vdW-DF2": 2.41, "r²SCAN+rVV10": 2.78, "optB88-vdW": 2.3, "RPBE": 2.13}, {"member": "(201), ending 2, whose outer planes as cut, with their depths in Å, are RhSi 0.0; RhSi 1.0; Rh 1.3; Si 1.6", "rev-vdW-DF2": 2.42, "r²SCAN+rVV10": 2.7, "optB88-vdW": 2.27, "RPBE": 1.99}, {"member": "(201), ending 4, whose outer planes as cut, with their depths in Å, are Rh 0.0; Si 0.3; Si 0.7; Rh 1.1", "rev-vdW-DF2": 2.43, "r²SCAN+rVV10": 2.71, "optB88-vdW": 2.27, "RPBE": 1.99}, {"member": "(201), ending 5, whose outer planes as cut, with their depths in Å, are Si 0.0; Si 0.4; Rh 0.7; RhSi 1.0", "rev-vdW-DF2": 2.45, "r²SCAN+rVV10": 2.78, "optB88-vdW": 2.31, "RPBE": 2.08}, {"member": "(011), ending 2, whose outer planes as cut, with their depths in Å, are Rh2 0.0; Si2 0.7; Si2 1.8; Rh2 2.5", "rev-vdW-DF2": 2.47, "r²SCAN+rVV10": 2.72, "optB88-vdW": 2.28, "RPBE": 2.0}, {"member": "(201), ending 3, whose outer planes as cut, with their depths in Å, are RhSi 0.0; Rh 0.3; Si 0.6; Si 1.0", "rev-vdW-DF2": 2.47, "r²SCAN+rVV10": 2.73, "optB88-vdW": 2.31, "RPBE": 2.01}, {"member": "(102), ending 2, whose outer planes as cut, with their depths in Å, are Rh 0.0; Si 0.1; RhSi 0.5; Si 0.8", "rev-vdW-DF2": 2.54, "r²SCAN+rVV10": 2.82, "optB88-vdW": 2.38, "RPBE": 2.07}, {"member": "(201), ending 6, whose outer planes as cut, with their depths in Å, are Si 0.0; Rh 0.3; RhSi 0.6; RhSi 1.6", "rev-vdW-DF2": 2.54, "r²SCAN+rVV10": 2.83, "optB88-vdW": 2.38, "RPBE": 2.08}, {"member": "(102), ending 4, whose outer planes as cut, with their depths in Å, are Si 0.0; Rh 0.6; Rh 1.1; Si 1.7", "rev-vdW-DF2": 2.62, "r²SCAN+rVV10": 2.9, "optB88-vdW": 2.47, "RPBE": 2.15}, {"member": "(100), ending 2, whose outer planes as cut, with their depths in Å, are Si 0.0; Rh2 1.0; Si 2.1; Si 2.8", "rev-vdW-DF2": 2.65, "r²SCAN+rVV10": 2.92, "optB88-vdW": 2.5, "RPBE": 2.18}, {"member": "(101), ending 1, whose outer planes as cut, with their depths in Å, are Si 0.0; Si 0.5; Si 1.6; Si 2.0", "note": "Its atoms moved far, so it's no longer the ending that was cut.", "rev-vdW-DF2": 2.67, "r²SCAN+rVV10": 3.03, "optB88-vdW": 2.6, "RPBE": 2.33}, {"member": "(201), ending 1, whose outer planes as cut, with their depths in Å, are Rh 0.0; Rh 0.2; Si 0.3; Si 1.2", "rev-vdW-DF2": 2.68, "r²SCAN+rVV10": 2.96, "optB88-vdW": 2.48, "RPBE": 2.15}, {"member": "(102), ending 3, whose outer planes as cut, with their depths in Å, are Si 0.0; Rh 0.1; Si 0.4; Rh 0.9", "rev-vdW-DF2": 2.71, "r²SCAN+rVV10": 3.01, "optB88-vdW": 2.53, "RPBE": 2.25}, {"member": "(001), ending 2, whose outer planes as cut, with their depths in Å, are Rh 0.0; Si 0.9; Si 1.7; Rh 2.6", "rev-vdW-DF2": 2.72, "r²SCAN+rVV10": 2.99, "optB88-vdW": 2.56, "RPBE": 2.23}, {"member": "(101), ending 4, whose outer planes as cut, with their depths in Å, are Si 0.0; Rh2 0.2; Rh2 1.9; Si 2.2", "rev-vdW-DF2": 2.83, "r²SCAN+rVV10": 3.07, "optB88-vdW": 2.61, "RPBE": 2.27}, {"member": "(011), ending 1, whose outer planes as cut, with their depths in Å, are Rh2 0.0; Rh2 0.3; Si2 1.0; Si2 2.1", "rev-vdW-DF2": 2.89, "r²SCAN+rVV10": 3.1, "optB88-vdW": 2.65, "RPBE": 2.31}, {"member": "(001), ending 1, whose outer planes as cut, with their depths in Å, are Rh 0.0; Rh 0.6; Si 1.5; Si 2.3", "rev-vdW-DF2": 2.97, "r²SCAN+rVV10": 3.19, "optB88-vdW": 2.73, "RPBE": 2.38}, {"member": "(100), ending 3, whose outer planes as cut, with their depths in Å, are Rh2 0.0; Si 1.0; Si 1.8; Rh2 2.8", "rev-vdW-DF2": 3.02, "r²SCAN+rVV10": 3.29, "optB88-vdW": 2.77, "RPBE": 2.39}, {"member": "(101), ending 5, whose outer planes as cut, with their depths in Å, are Rh2 0.0; Rh2 1.7; Si 1.9; Si 2.4", "rev-vdW-DF2": 4.11, "r²SCAN+rVV10": 4.42, "optB88-vdW": 3.81, "RPBE": 3.41}], "agreement": {"margin": 0.03, "all methods": {"on_each_member's_sign": {"agree": 38, "disagree": 0}, "on_each_pair's_order": {"agree": 614, "disagree": 14, "too_close_to_tell": 75}}, "r²SCAN+rVV10 against rev-vdW-DF2": {"on_each_member's_sign": {"agree": 38, "disagree": 0}, "on_each_pair's_order": {"agree": 639, "disagree": 5, "too_close_to_tell": 59}, "mean_difference": 0.258, "mean_absolute_difference_as_percent_of_the_mean_size": 10.6, "mean_absolute_difference_in_changes_between_members_as_percent_of_their_mean_size": 13.2}, "optB88-vdW against rev-vdW-DF2": {"on_each_member's_sign": {"agree": 38, "disagree": 0}, "on_each_pair's_order": {"agree": 643, "disagree": 2, "too_close_to_tell": 58}, "mean_difference": -0.158, "mean_absolute_difference_as_percent_of_the_mean_size": 6.5, "mean_absolute_difference_in_changes_between_members_as_percent_of_their_mean_size": 12.0}, "RPBE against rev-vdW-DF2": {"on_each_member's_sign": {"agree": 38, "disagree": 0}, "on_each_pair's_order": {"agree": 617, "disagree": 14, "too_close_to_tell": 72}, "mean_difference": -0.453, "mean_absolute_difference_as_percent_of_the_mean_size": 18.6, "mean_absolute_difference_in_changes_between_members_as_percent_of_their_mean_size": 22.8}}}]}